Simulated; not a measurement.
{"material": "Fm-3m BaTe(100) on Cmc2₁ Cs₂S₃(010)", "family": "junctions of semiconductors and insulators", "design": {"substrate": "Cs2S3", "film": "BaTe", "fit": 1}, "method": "One abrupt interface between two stoichiometric slabs in vacuum, at 0 K, with the film strained to the substrate. Indices are on the axes of each space group's standard setting. Each crystal was relaxed beforehand in r²SCAN+rVV10 in VASP. The learned potential PET-MAD ranked its faces and endings, and with D3 chose the arrangement, and but for magnetic metals and some other magnets set the film's thinning and inner displacements and each slab's far face, which DFT holds as they are. r²SCAN+rVV10 in our DFT code (PAW, 480 eV, dipole correction) relaxed up to 6 Å on each side of the interface, and the same atoms of each slab alone, for up to three pairs of endings. The values are those of the pair with the highest work of separation less the cost of its two cuts, which is the potential's less what the bare slabs gain in DFT. Band edges are those of the unstrained bulk crystals in HSE06, plus any spin–orbit shift from r²SCAN in VASP, lined up by the atoms' potentials in each slab's middle, and followed to the interface along any field there.", "check_against_measurements": {"summary": "The valence offsets were compared with published measurements on 103 pairs, whatever face was measured, and the conduction offsets on 40, many of them derived from measured gaps. They were 0.91 and 0.93 eV off (root mean square). Half of the valence offsets were within 0.38 eV, but 19 missed by over 1 eV, and the worst by 3.9 eV. Sorted afterwards, those with a face that is said to be made neutral by a partly filled plane, or with a warning of a field, did no better than predicting no change, and those with a gap of over 6 eV were about 1.2 eV off. The work and the dipole are unchecked. About a fifth of the library was added after this comparison: most of its magnets, ordered alloys and semimetals, every crystal of over 24 atoms, and those with Pr, Nd or a noble gas.", "properties": {"valence offset": {"bar": "missed, with a mean error in a change of 0.92 eV, against a bar of 0.35 and 1.76 for predicting no change", "least_change_taken_as_resolved": "0.95 eV"}, "conduction offset": {"bar": "missed, with a mean error in a change of 0.70 eV, against a bar of 0.35 and 1.42 for predicting no change", "least_change_taken_as_resolved": "0.95 eV"}}}, "known_limit": "Our DFT code often warns that a k-mesh, which is shifted off Γ, lacks the crystal's symmetry. For 107 bulk crystals with that warning, the HSE06 gaps were within 0.1 eV of VASP's. Its effect on the slabs is untested.", "warnings": ["Nothing tests how far the two crystals would react in time, or whether this interface could be grown. Other faces, endings or oxygen contents can give very different values."], "substrate": {"formula": "Cs2S3", "space_group": "Cmc2_1", "lattice_lengths_A": [7.67, 10.953, 7.985], "face": "(010)", "cells_in_the_ending": 1, "outer_planes_before_relaxing": "Cs, Cs at 0.4 Å, S₂ at 1.1 Å, S at 1.5 Å", "on_the_relaxed_bare_face": "each element's outermost atom lies at a depth of 0.0 Å for Cs and 0.9 Å for S", "hse06_gap_eV": 2.42, "r2scan_rvv10_gap_without_spin_orbit_coupling_eV": 1.62, "spin_orbit_coupling_included": true, "bare_ionisation_energy_eV": 3.32, "bare_electron_affinity_eV": 0.9}, "film": {"formula": "BaTe", "space_group": "Fm-3m", "lattice_lengths_A": [7.02, 7.02, 7.02], "face": "(100)", "cells_in_the_ending": 1, "outer_planes_before_relaxing": "BaTe, BaTe at 3.5 Å", "on_the_relaxed_bare_face": "each element's outermost atom lies at a depth of 0.0 Å for Te and 0.1 Å for Ba", "note": "The lattice lengths are the unstrained crystal's, and the bare levels the strained film's.", "hse06_gap_eV": 2.04, "r2scan_rvv10_gap_without_spin_orbit_coupling_eV": 1.92, "spin_orbit_coupling_included": true, "bare_ionisation_energy_eV": 4.55, "bare_electron_affinity_eV": 2.51}, "fit": "5 cells of BaTe(100) on 2 of Cs₂S₃(010), with [031] along [10-1], in 122.5 Å² and 140 atoms; the film is strained by +1.7% and −2.3% in the plane and +0.3% along its normal", "values": {"valence_offset_eV": 0.36, "conduction_offset_eV": -0.02, "work_of_separation_J_per_m2": 0.3, "shortest_distance_across_A": 3.34, "interface_dipole_eV": 1.59, "alignment": "between types I and II, as the two conduction edges are nearly level"}, "standard_errors": {}, "definitions": {"valence_offset_eV": "The film's valence edge less the substrate's.", "conduction_offset_eV": "The film's conduction edge less the substrate's.", "work_of_separation_J_per_m2": "The energy to part the interface into two relaxed slabs, with the film still strained.", "shortest_distance_across_A": "The shortest distance between an atom of the substrate and one of the film.", "interface_dipole_eV": "How far joining raises the film's levels against the substrate's, from where a common vacuum level puts them."}, "search": ["the learned potential PET-MAD, with D3's dispersion, relaxed 32 placings, and has a work of separation of 0.30 J/m² for this one", "Cs₂S₃ ends, before relaxing and in one cell of its face, in Cs, Cs at 0.4 Å, S₂ at 1.1 Å, S at 1.5 Å", "BaTe ends, before relaxing and in one cell of its face, in BaTe, BaTe at 3.5 Å"], "other_endings": [], "bonding": "shortest distance across 3.34 Å (Ba–S, the film's atom first); contacts within 1.17 times their covalent radii and 0.7 Å of both atoms' shortest: Ba–S 4.1 per nm² at 3.34–3.54 Å, Te–Cs 5.7 per nm² at 3.74–4.24 Å, Ba–Cs 3.3 per nm² at 3.98–4.37 Å", "structure": {"cell_A": [[7.67, 7.985, 0.0], [-7.67, 7.985, 0.0], [0.0, 0.0, 56.0]], "symbols": "Cs Cs S S S S S S Cs Cs Cs Cs S S S S S S Cs Cs Cs Cs S S S S S S Cs Cs Cs Cs S S S S S S Cs Cs Cs Cs S S S S S S Cs Cs Cs Cs S S S S S S Cs Cs Cs Cs S S S S S S Cs Cs Cs Cs S S S S S S Cs Cs Ba Te Ba Te Ba Te Ba Te Ba Te Ba Te Ba Te Ba Te Ba Te Ba Te Ba Te Ba Te Ba Te Ba Te Ba Te Ba Te Ba Te Ba Te Ba Te Ba Te Ba Te Ba Te Ba Te Ba Te Ba Te Ba Te Ba Te Ba Te Ba Te Ba Te", "substrate_atoms": 80, "positions_from_the_learned_potential_A": [[-0.0, 8.13, 7.6], [3.84, 5.56, 7.79], [2.16, 2.64, 8.52], [-2.16, 10.63, 8.54], [-3.84, 9.46, 8.95], [-0.01, 5.48, 9.88], [1.69, 6.64, 10.31], [5.97, 6.63, 10.32], [0.0, 1.77, 11.1], [-3.84, 11.88, 11.43], [3.84, 7.94, 12.92], [0.0, 5.72, 13.29], [-1.67, 10.63, 14.01], [1.67, 2.65, 14.01], [0.0, 1.49, 14.46], [3.84, 5.49, 15.38], [5.51, 6.64, 15.83], [2.16, 6.64, 15.83], [-3.84, 9.71, 16.55], [0.0, 3.95, 16.92], [-0.0, 7.94, 18.4], [3.84, 5.72, 18.77], [2.16, 2.65, 19.49], [-2.16, 10.63, 19.49], [-3.84, 9.48, 19.94], [-0.0, 5.49, 20.86], [1.67, 6.64, 21.31], [6.0, 6.64, 21.31], [0.0, 1.72, 22.02], [-3.84, 11.93, 22.4], [3.79, 7.94, 23.65], [-0.04, 5.88, 24.37], [-1.57, 10.79, 24.81], [1.57, 2.66, 24.92], [-0.09, 1.49, 25.35], [3.38, 5.71, 26.55], [5.13, 5.84, 27.69], [1.73, 6.64, 27.43], [-3.66, 10.38, 27.45], [-0.28, 3.89, 27.68], [-0.0, 0.15, 7.6], [-3.84, 5.56, 7.79], [2.16, 10.62, 8.52], [-2.16, 2.64, 8.54], [3.83, 9.46, 8.95], [-0.01, 13.47, 9.88], [-5.98, 6.64, 10.31], [-1.7, 6.63, 10.32], [0.0, 9.75, 11.1], [3.83, 11.88, 11.43], [-3.84, 7.94, 12.92], [-0.0, 13.7, 13.29], [-1.67, 2.65, 14.01], [1.67, 10.63, 14.01], [-0.0, 9.48, 14.46], [-3.84, 5.49, 15.38], [-2.16, 6.64, 15.83], [-5.51, 6.64, 15.83], [3.84, 9.71, 16.55], [-0.0, 11.93, 16.92], [-0.0, 15.93, 18.4], [-3.84, 5.72, 18.77], [2.16, 10.63, 19.49], [-2.16, 2.65, 19.49], [3.84, 9.48, 19.94], [-0.0, 13.47, 20.86], [-6.0, 6.64, 21.31], [-1.67, 6.64, 21.31], [-0.0, 9.71, 22.02], [3.84, 11.93, 22.4], [-3.77, 7.96, 24.14], [0.07, 13.89, 24.33], [-1.8, 2.58, 24.86], [1.8, 10.53, 24.95], [0.01, 9.54, 25.38], [-3.98, 5.89, 27.02], [-2.22, 6.97, 27.25], [-5.55, 7.25, 27.09], [4.02, 9.11, 27.49], [0.37, 12.05, 27.67], [-0.9, 9.34, 48.32], [-2.43, 12.54, 48.4], [-2.44, 12.54, 44.91], [-0.9, 9.35, 44.89], [-0.91, 9.34, 41.39], [-2.44, 12.54, 41.39], [-2.44, 12.54, 37.87], [-0.91, 9.34, 37.87], [-0.97, 9.32, 34.24], [-2.43, 12.55, 34.36], [-2.55, 12.69, 30.85], [-0.94, 9.49, 30.63], [3.7, 7.74, 48.32], [2.17, 10.94, 48.4], [2.17, 10.94, 44.91], [3.7, 7.75, 44.89], [3.69, 7.74, 41.39], [2.16, 10.94, 41.39], [2.16, 10.94, 37.87], [3.69, 7.74, 37.87], [3.69, 7.73, 34.43], [2.15, 10.94, 34.49], [2.16, 10.95, 31.2], [3.71, 7.9, 31.05], [-2.43, 4.55, 48.32], [-3.97, 7.75, 48.4], [-3.97, 7.75, 44.91], [-2.44, 4.56, 44.89], [-2.44, 4.55, 41.39], [-3.98, 7.74, 41.39], [-3.98, 7.74, 37.87], [-2.44, 4.55, 37.87], [-2.42, 4.6, 34.32], [-3.97, 7.73, 34.3], [-3.93, 7.38, 30.0], [-2.37, 4.34, 30.81], [2.17, 2.95, 48.32], [0.63, 6.15, 48.4], [0.63, 6.15, 44.91], [2.17, 2.96, 44.89], [2.16, 2.95, 41.39], [0.63, 6.15, 41.39], [0.63, 6.15, 37.87], [2.16, 2.95, 37.87], [2.2, 2.93, 34.26], [0.63, 6.16, 34.28], [0.69, 6.31, 30.67], [2.12, 2.97, 30.7], [0.63, 14.13, 48.32], [-0.9, 1.36, 48.4], [-0.9, 1.36, 44.91], [0.63, 14.14, 44.89], [0.63, 14.13, 41.39], [-0.91, 1.36, 41.39], [-0.91, 1.36, 37.87], [0.63, 14.13, 37.87], [0.66, 14.14, 34.38], [-0.89, 1.37, 34.46], [-0.79, 1.23, 31.12], [0.63, 14.04, 30.92]], "relaxed_positions_A": [[-0.0, 8.13, 7.6], [3.84, 5.56, 7.79], [2.16, 2.64, 8.52], [-2.16, 10.63, 8.54], [-3.84, 9.46, 8.95], [-0.01, 5.48, 9.88], [1.69, 6.64, 10.31], [5.97, 6.63, 10.32], [0.0, 1.77, 11.1], [-3.84, 11.88, 11.43], [3.84, 7.94, 12.92], [0.0, 5.72, 13.29], [-1.67, 10.63, 14.01], [1.67, 2.65, 14.01], [0.0, 1.49, 14.46], [3.84, 5.49, 15.38], [5.51, 6.64, 15.83], [2.16, 6.64, 15.83], [-3.84, 9.71, 16.55], [0.0, 3.95, 16.92], [0.0, 7.94, 18.4], [3.84, 5.72, 18.77], [2.16, 2.65, 19.49], [-2.16, 10.63, 19.49], [-3.84, 9.48, 19.94], [0.0, 5.49, 20.86], [1.67, 6.64, 21.31], [6.0, 6.64, 21.31], [0.0, 1.72, 22.02], [-3.84, 11.93, 22.4], [3.77, 7.94, 23.7], [-0.08, 5.88, 24.39], [-1.57, 10.77, 24.78], [1.58, 2.68, 24.89], [-0.06, 1.49, 25.34], [3.42, 5.68, 26.5], [5.16, 5.88, 27.63], [1.76, 6.64, 27.34], [-3.65, 10.39, 27.46], [-0.26, 3.88, 27.68], [-0.0, 0.15, 7.6], [-3.84, 5.56, 7.79], [2.16, 10.62, 8.52], [-2.16, 2.64, 8.54], [3.83, 9.46, 8.95], [-0.01, 13.47, 9.88], [-5.98, 6.64, 10.31], [-1.7, 6.63, 10.32], [0.0, 9.75, 11.1], [3.83, 11.88, 11.43], [-3.84, 7.94, 12.92], [0.0, 13.7, 13.29], [-1.67, 2.65, 14.01], [1.67, 10.63, 14.01], [0.0, 9.48, 14.46], [-3.84, 5.49, 15.38], [-2.16, 6.64, 15.83], [-5.51, 6.64, 15.83], [3.84, 9.71, 16.55], [0.0, 11.93, 16.92], [0.0, 15.93, 18.4], [-3.84, 5.72, 18.77], [2.16, 10.63, 19.49], [-2.16, 2.65, 19.49], [3.84, 9.48, 19.94], [0.0, 13.47, 20.86], [-6.0, 6.64, 21.31], [-1.67, 6.64, 21.31], [0.0, 9.71, 22.02], [3.84, 11.93, 22.4], [-3.79, 7.96, 24.17], [0.04, 13.9, 24.38], [-1.79, 2.56, 24.85], [1.8, 10.57, 24.91], [0.03, 9.56, 25.37], [-3.97, 5.9, 26.98], [-2.2, 6.98, 27.25], [-5.54, 7.27, 27.08], [3.99, 9.15, 27.53], [0.38, 12.04, 27.7], [-0.9, 9.34, 48.32], [-2.43, 12.54, 48.4], [-2.43, 12.54, 44.91], [-0.9, 9.35, 44.89], [-0.9, 9.34, 41.39], [-2.44, 12.54, 41.39], [-2.44, 12.54, 37.87], [-0.9, 9.34, 37.87], [-0.97, 9.32, 34.26], [-2.43, 12.54, 34.34], [-2.54, 12.69, 30.87], [-0.95, 9.48, 30.6], [3.71, 7.74, 48.32], [2.17, 10.94, 48.4], [2.17, 10.94, 44.91], [3.7, 7.75, 44.89], [3.7, 7.74, 41.39], [2.16, 10.94, 41.39], [2.16, 10.94, 37.87], [3.7, 7.74, 37.87], [3.69, 7.72, 34.45], [2.15, 10.93, 34.48], [2.16, 10.94, 31.2], [3.7, 7.88, 31.03], [-2.43, 4.55, 48.32], [-3.96, 7.75, 48.4], [-3.97, 7.75, 44.91], [-2.43, 4.56, 44.89], [-2.44, 4.55, 41.39], [-3.97, 7.74, 41.39], [-3.97, 7.74, 37.87], [-2.44, 4.55, 37.87], [-2.43, 4.6, 34.33], [-3.97, 7.73, 34.23], [-3.92, 7.41, 30.07], [-2.38, 4.34, 30.78], [2.17, 2.95, 48.32], [0.64, 6.15, 48.4], [0.64, 6.15, 44.91], [2.17, 2.96, 44.89], [2.16, 2.95, 41.39], [0.63, 6.15, 41.39], [0.63, 6.15, 37.87], [2.16, 2.95, 37.87], [2.2, 2.93, 34.28], [0.63, 6.16, 34.25], [0.66, 6.31, 30.69], [2.12, 2.96, 30.69], [0.64, 14.13, 48.32], [-0.9, 1.36, 48.4], [-0.9, 1.36, 44.91], [0.64, 14.14, 44.89], [0.63, 14.13, 41.39], [-0.9, 1.36, 41.39], [-0.9, 1.36, 37.87], [0.63, 14.13, 37.87], [0.66, 14.14, 34.4], [-0.89, 1.37, 34.43], [-0.8, 1.23, 31.11], [0.63, 14.05, 30.91]], "largest_force_eV_per_A": 0.064}, "run_times": ["structure search with the learned potential PET-MAD and D3 (140 atoms): 163 s on 16 vCPUs (Intel Xeon).", "r²SCAN+rVV10 potentials and edges of a bulk crystal in our DFT code, 2 runs (2 to 10 atoms): 7 to 9 s each on 16 vCPUs (AMD EPYC).", "HSE06 band edges of a bulk crystal in our DFT code, 2 runs (2 to 10 atoms): 9 to 14 s each on 16 vCPUs (AMD EPYC).", "r²SCAN+rVV10 relaxation of a slab in our DFT code, 3 runs (60 to 140 atoms): 73 to 434 s each on 16 vCPUs (Intel Xeon).", "r²SCAN+rVV10 single point of a slab in our DFT code, 3 runs (60 to 140 atoms): 72 to 282 s each on 16 vCPUs (Intel Xeon)."]}